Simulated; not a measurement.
{"subject": "a clean grain boundary", "material": "Si (diamond)", "boundary": "Σ5 (001) twist boundary", "method": "Plane-wave PAW DFT in our DFT code, at 0 K, without vibrations or spin–orbit coupling. The cell is a periodic bicrystal of 126 atoms, with two equivalent boundaries about 17 Å apart. r²SCAN relaxed its atoms (to 0.01 eV/Å, from a shaken start in place of the program's test for saddles) and its third vector, with the other two held at r²SCAN's bulk lattice. The boundary's energy is the bicrystal's excess over the perfect crystal, on the same k-points in the plane. The work of separation is the energy to part one boundary into two faces in the same repeat, so it has no plastic work and no larger reconstruction. The faces are as the cut leaves them, and may keep part of the boundary. r²SCAN relaxed the faces on a coarser mesh, and their energy is on the bicrystal's. The values in HSE06 and PBEsol are single points on r²SCAN's structures, scaled evenly to each method's own bulk volume. The bicrystal's mesh has 8 k-points (4 in HSE06), a Gaussian smearing of 0.01 eV is extrapolated to none, and the smooth cutoff's middle is 450 eV in r²SCAN, 300 eV in HSE06 and 450 eV in PBEsol. The search for lower electronic states was on for these energies.", "search": "Potentials only proposed the structures. 7,243 trials, many with annealing, varied the grains' slide and the boundary's number of atoms, in one coincidence cell alone. Most ran on Tersoff's and Kumagai's potentials for silicon, scaled to this lattice, and the learned potential PET-MAD ranked the best. The first two searches, which were independent, ended on the same energy. r²SCAN relaxed 3 candidates, and this is the lowest that ended soundly, or the simplest within 0.003 J/m² plus 0.7% of it. The cut is the weakest that the potential found among 103 flat and wavy ones, with the two weakest compared in r²SCAN.", "lab_check": "Our energies of semiconductors' boundaries have no lab check, as we found no usable measurement in Si or Ge.", "our_tests": "These are of samples from all our crystals. Of 62 boundaries searched again, about three times as long and from other seeds, 4 fell by 3 to 5% in energy and no other by over 1%. In 30, grains 1.7 times as thick changed the energy by 1.3% on average (at most 6.5%), and the excess volume by 0.03 Å (10% of its mean). Relaxing 13 again, with no symmetry and the program's own tolerances and test for saddles, left 12 within 0.5%, while one grain of the other transformed. On six, VASP's r²SCAN was within 3% of our DFT code's in the work of separation, and in the energy within 4%, or 0.003 J/m² for a twin of 0.02.", "doubts": ["Its work of separation is an upper bound, as a larger repeat or a further search may find a weaker cut.", "Some of these results are doubtful; see the notes after them."], "geometry": {"disorientation_deg": 36.9, "lower_grain's_directions": {"x": "[310]", "y": "[-130]"}, "r²SCAN_lattice_constants_A": [5.444, 5.444, 5.444], "in_series": ["twist on (001), at 36.9° (the twist angle)"]}, "boundary_energy_J_m2": {"r²SCAN": 0.833, "HSE06": 0.822, "PBEsol": 0.676}, "work_of_separation_J_m2": {"r²SCAN": 2.68, "HSE06": 2.65, "PBEsol": 2.52}, "agreement": "The methods agree on the sign of the boundary's energy, and span 19% of r²SCAN's value. The methods agree on the sign of the work of separation, and span 6% of r²SCAN's value.", "r²SCAN_form": {"about": "A bond joins atoms within 2.95 Å. An atom is disturbed if its nearest shells, of twelve or more atoms, lie, as a root mean square, over a tenth of the shortest bond from their places in either grain. A hole's radius is the distance from its middle to the nearest nucleus. Counts are for one boundary.", "excess_volume_A3_per_A2": -0.2, "repeat_in_coincidence_cells": 1, "repeat's_area_A2": 74.1, "the_boundary's_plane_is": "no mirror or glide plane", "disturbed_atoms_per_nm2": 48.6, "net_bonds_missing_per_nm2": 0.0, "bonds_cut_in_separation_per_nm2": 13.5, "shortest_distances_A": {"bicrystal": {"Si–Si": 2.26}, "bulk": {"Si–Si": 2.36}}, "roomiest_hole's_radius_A": {"bicrystal": 2.56, "bulk": 2.36}}, "r²SCAN_sites": {"about": "The 12 most disturbed of the boundary's unlike sites, and then the bulk's.", "columns": ["element", "height_over_the_boundary_A", "in_each_repeat", "bonds", "shortest_bond_A", "mean_bond_A", "voronoi_volume_A3"], "rows": [["Si", 0.0, 1, 4, 2.36, 2.37, 20.1], ["Si", 1.13, 2, 4, 2.29, 2.37, 19.2], ["Si", 0.89, 2, 4, 2.29, 2.33, 19.4], ["Si", 0.39, 2, 4, 2.32, 2.35, 19.5], ["Si", 0.0, 1, 4, 2.35, 2.35, 20.4], ["Si", 0.62, 2, 4, 2.29, 2.33, 19.1], ["Si", 1.74, 2, 4, 2.3, 2.34, 19.8], ["Si", 1.75, 2, 4, 2.29, 2.33, 19.2], ["Si", 1.83, 2, 4, 2.26, 2.33, 18.9], ["Si", 1.62, 2, 4, 2.33, 2.34, 20.1], ["Si", 2.95, 2, 4, 2.33, 2.37, 20.8], ["Si", 2.98, 2, 4, 2.33, 2.35, 20.6], ["Si", "bulk", null, 4, 2.36, 2.36, 20.2]]}, "band_edges_eV": {"about": "The bicrystal's levels are of its sampled k-points alone, which can miss their extremes by tenths of an eV, and a level within about 0.05 eV of an edge can't be told from it. The grains' edges are the perfect crystal's, aligned by the potentials at the atoms in their middles, and where the grains differ, the edge nearer to midgap is taken, and their offset alone narrows the cell's gap. A level beyond its edge, or a gap wider than the crystal's, comes from that sampling or the thin grains, and means only that no level was found in the gap there.", "r²SCAN": {"gap": 1.05, "the_perfect_crystal's_gap": 0.77, "highest_filled_level_over_the_valence_edge": -0.18, "lowest_empty_level_over_the_conduction_edge": 0.11}, "HSE06": {"gap": 1.41, "the_perfect_crystal's_gap": 1.13, "highest_filled_level_over_the_valence_edge": -0.18, "lowest_empty_level_over_the_conduction_edge": 0.11}, "PBEsol": {"gap": 0.77, "the_perfect_crystal's_gap": 0.47, "highest_filled_level_over_the_valence_edge": -0.2, "lowest_empty_level_over_the_conduction_edge": 0.11}}, "r²SCAN_other_forms": [{"repeat_in_coincidence_cells": 1, "boundary_energy_J_m2": 0.854, "excess_volume_A3_per_A2": 0.32}, {"repeat_in_coincidence_cells": 1, "boundary_energy_J_m2": 0.925, "excess_volume_A3_per_A2": -0.17}], "r²SCAN_structure": {"about": "The relaxed bicrystal, in Cartesian Å. One boundary lies at z = 16.90, and the other at about 1.", "cell": [[8.608, 0.0, 0.0], [0.0, 8.608, 0.0], [1.537, -4.303, 33.903]], "atoms": ["Si 1.14 3.51 0.18", "Si 2.29 1.55 0.42", "Si 5.96 2.10 0.69", "Si 6.83 5.95 0.91", "Si 0.69 0.08 1.31", "Si 4.99 7.39 1.31", "Si 3.16 5.95 1.70", "Si 4.03 2.10 1.92", "Si 7.70 1.55 2.19", "Si 0.24 3.51 2.43", "Si 1.67 7.29 2.93", "Si 7.29 5.19 3.05", "Si 3.61 4.06 3.06", "Si 4.88 0.30 3.14", "Si 1.78 3.25 4.26", "Si 6.74 1.14 4.28", "Si 5.38 4.72 4.36", "Si 8.67 6.45 4.38", "Si 3.23 -0.50 4.46", "Si 2.48 1.38 5.64", "Si 7.75 -0.44 5.68", "Si 4.33 6.42 5.69", "Si 6.07 2.94 5.69", "Si 0.89 4.77 5.78", "Si 4.27 2.15 7.02", "Si 6.02 7.33 7.04", "Si 0.83 0.48 7.06", "Si 7.76 3.84 7.08", "Si 2.64 5.58 7.10", "Si 6.87 5.59 8.39", "Si 1.76 7.34 8.39", "Si 5.15 0.43 8.40", "Si 3.45 3.85 8.44", "Si 8.59 2.15 8.49", "Si 8.62 6.46 9.71", "Si 5.16 4.76 9.76", "Si 3.46 -0.43 9.80", "Si 6.85 1.27 9.81", "Si 1.74 3.01 9.82", "Si 5.97 3.03 11.10", "Si 0.85 4.77 11.13", "Si 7.77 -0.48 11.14", "Si 2.59 1.28 11.16", "Si 4.33 6.46 11.18", "Si 7.72 3.84 12.42", "Si 2.54 5.67 12.51", "Si 4.28 2.19 12.51", "Si 0.86 0.44 12.52", "Si 6.13 -1.38 12.56", "Si 5.38 0.50 13.74", "Si 8.55 2.16 13.82", "Si 3.23 3.89 13.84", "Si 1.87 -1.14 13.92", "Si 6.83 5.36 13.95", "Si 3.72 -0.30 15.06", "Si 5.00 4.55 15.14", "Si 1.32 3.42 15.15", "Si 6.94 1.32 15.28", "Si 8.36 5.10 15.77", "Si 0.91 -1.55 16.01", "Si 4.58 6.51 16.28", "Si 5.45 2.66 16.50", "Si 3.61 1.22 16.89", "Si 7.92 -0.08 16.90", "Si 1.78 2.65 17.29", "Si 2.65 -2.10 17.51", "Si 6.32 -1.55 17.78", "Si 7.47 5.10 18.02", "Si 8.90 1.32 18.52", "Si 5.91 3.42 18.64", "Si 2.23 4.54 18.65", "Si 3.50 -0.30 18.73", "Si 9.00 5.36 19.84", "Si 5.35 -1.13 19.87", "Si 3.99 3.89 19.96", "Si 7.29 2.16 19.97", "Si 1.85 0.50 20.05", "Si 1.10 -1.38 21.22", "Si 6.36 0.45 21.27", "Si 4.68 5.67 21.28", "Si 2.95 2.19 21.30", "Si 8.13 3.83 21.37", "Si 2.89 -2.15 22.61", "Si 8.06 -0.47 22.63", "Si 6.38 4.76 22.65", "Si 4.64 1.29 22.65", "Si 1.26 3.03 22.71", "Si 8.96 1.26 23.98", "Si 3.75 -0.44 23.99", "Si 5.50 3.03 24.00", "Si 7.22 -2.15 24.03", "Si 2.09 4.76 24.04", "Si 7.24 2.15 25.34", "Si 5.48 -1.30 25.36", "Si 8.95 -3.00 25.37", "Si 2.05 0.43 25.38", "Si 3.80 3.88 25.40", "Si 6.35 0.43 26.70", "Si 8.09 3.88 26.72", "Si 9.80 -1.30 26.73", "Si 4.67 -3.01 26.75", "Si 2.91 2.16 26.76", "Si 8.06 -0.45 28.06", "Si 2.93 -2.15 28.07", "Si 4.65 1.28 28.10", "Si 6.39 4.74 28.11", "Si 9.79 3.04 28.12", "Si 8.88 1.27 29.40", "Si 3.77 -0.45 29.45", "Si 5.51 3.02 29.45", "Si 2.09 4.78 29.47", "Si 7.26 -2.15 29.50", "Si 2.02 0.47 30.73", "Si 7.20 2.11 30.81", "Si 5.46 -1.36 30.82", "Si 3.79 3.86 30.83", "Si 9.04 -2.92 30.88", "Si 8.29 3.81 32.05", "Si 2.86 2.15 32.13", "Si 6.16 0.42 32.15", "Si 4.79 -3.17 32.23", "Si 9.75 -1.05 32.26", "Si 6.64 -4.01 33.38", "Si 7.92 -0.24 33.45", "Si 4.24 0.88 33.46", "Si 9.85 2.99 33.59"]}, "notes_on_the_results": {"doubts": ["On average its cut runs about 2 Å to one side of the boundary's plane, so one face may keep most or all of the boundary."]}, "run_times": ["search for the boundary's low forms, on Tersoff's potential for silicon (in LAMMPS) and the learned potential PET-MAD, 3 runs: 1,233 to 1,440 s each on 16 vCPUs (AMD EPYC).", "search for the boundary's low forms, on Kumagai's potential for silicon (in LAMMPS) and the learned potential PET-MAD, 2 runs: 1,172 to 1,462 s each on 16 vCPUs (AMD EPYC).", "r²SCAN relaxation of the bulk, in our DFT code (2 atoms): 4 s on 16 vCPUs (AMD EPYC).", "r²SCAN relaxation of one form of the boundary, with single points of it and of the perfect crystal, in our DFT code, 3 runs (116 to 126 atoms): 63 to 65 s each on 16 vCPUs (AMD EPYC).", "search for the boundary's lowest vacancy and self-interstitial, on the search's potentials (252 atoms): 100 s on 16 vCPUs (AMD EPYC).", "r²SCAN relaxation of the boundary's supercell, in our DFT code, 2 runs (252 atoms): 15 to 27 s each on 16 vCPUs (AMD EPYC).", "search for the weakest cut, on the learned potential PET-MAD (126 atoms): 159 s on 16 vCPUs (AMD EPYC).", "r²SCAN relaxation and single point of the cleaved cell, in our DFT code, 2 runs (126 atoms): 159 to 286 s each on 16 vCPUs (AMD EPYC).", "r²SCAN single points of the bicrystal and the perfect crystal, in our DFT code, 3 runs (116 to 126 atoms): 135 to 253 s each on 16 vCPUs (AMD EPYC).", "HSE06 relaxation of the bulk, in our DFT code (2 atoms): 17 s on 16 vCPUs (AMD EPYC).", "HSE06 single points of the bicrystal and the perfect crystal, in our DFT code (126 atoms): 21 s on one H200.", "HSE06 single point of the cleaved cell, in our DFT code (126 atoms): 19 s on one H200.", "PBEsol relaxation of the bulk, in our DFT code (2 atoms): 4 s on 16 vCPUs (AMD EPYC).", "PBEsol single points of the bicrystal and the perfect crystal, in our DFT code (126 atoms): 82 s on 16 vCPUs (AMD EPYC).", "PBEsol single point of the cleaved cell, in our DFT code (126 atoms): 137 s on 16 vCPUs (AMD EPYC)."]}